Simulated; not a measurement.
{"material": "Pmn2₁ Ag₃PS₄(010) on I4/mcm RbN₃(100)", "family": "junctions of semiconductors and insulators", "design": {"substrate": "RbN3", "film": "Ag3PS4", "fit": 1}, "method": "One abrupt interface between two stoichiometric slabs in vacuum, at 0 K, with the film strained to the substrate. Indices are on the axes of each space group's standard setting. Each crystal was relaxed beforehand in r²SCAN+rVV10 in VASP. The learned potential PET-MAD ranked its faces and endings, and with D3 chose the arrangement, and but for magnetic metals and some other magnets set the film's thinning and inner displacements and each slab's far face, which DFT holds as they are. r²SCAN+rVV10 in our DFT code (PAW, 480 eV, dipole correction) relaxed up to 6 Å on each side of the interface, and the same atoms of each slab alone, for up to three pairs of endings. The values are those of the pair with the highest work of separation less the cost of its two cuts, which is the potential's less what the bare slabs gain in DFT. Band edges are those of the unstrained bulk crystals in HSE06, plus any spin–orbit shift from r²SCAN in VASP, lined up by the atoms' potentials in each slab's middle, and followed to the interface along any field there.", "check_against_measurements": {"summary": "The valence offsets were compared with published measurements on 103 pairs, whatever face was measured, and the conduction offsets on 40, many of them derived from measured gaps. They were 0.91 and 0.93 eV off (root mean square). Half of the valence offsets were within 0.38 eV, but 19 missed by over 1 eV, and the worst by 3.9 eV. Sorted afterwards, those with a face that is said to be made neutral by a partly filled plane, or with a warning of a field, did no better than predicting no change, and those with a gap of over 6 eV were about 1.2 eV off. The work and the dipole are unchecked. About a fifth of the library was added after this comparison: most of its magnets, ordered alloys and semimetals, every crystal of over 24 atoms, and those with Pr, Nd or a noble gas.", "properties": {"valence offset": {"bar": "missed, with a mean error in a change of 0.92 eV, against a bar of 0.35 and 1.76 for predicting no change", "least_change_taken_as_resolved": "0.95 eV"}, "conduction offset": {"bar": "missed, with a mean error in a change of 0.70 eV, against a bar of 0.35 and 1.42 for predicting no change", "least_change_taken_as_resolved": "0.95 eV"}}}, "warnings": ["Nothing tests how far the two crystals would react in time, or whether this interface could be grown. Other faces, endings or oxygen contents can give very different values."], "caution": "Some of these results are doubtful; see the notes after them.", "substrate": {"formula": "RbN3", "space_group": "I4/mcm", "lattice_lengths_A": [6.255, 6.255, 7.357], "face": "(100)", "cells_in_the_ending": 1, "outer_planes_before_relaxing": "N₂, Rb₂N₂ at 0.8 Å, N₂ at 1.7 Å", "on_the_relaxed_bare_face": "each element's outermost atom lies at a depth of 0.0 Å for N and 0.8 Å for Rb", "hse06_gap_eV": 5.56, "r2scan_rvv10_gap_without_spin_orbit_coupling_eV": 4.67, "spin_orbit_coupling_included": true, "bare_ionisation_energy_eV": 6.04, "bare_electron_affinity_eV": 0.49}, "film": {"formula": "Ag3PS4", "space_group": "Pmn2_1", "lattice_lengths_A": [7.557, 6.855, 6.489], "face": "(010)", "cells_in_the_ending": 1, "outer_planes_before_relaxing": "S₂, Ag₂ at 0.3 Å, PS at 1.0 Å, Ag at 1.4 Å", "on_the_relaxed_bare_face": "each element's outermost atom lies at a depth of 0.0 Å for S, 1.0 Å for Ag and 1.1 Å for P", "note": "The lattice lengths are the unstrained crystal's, and the bare levels the strained film's.", "hse06_gap_eV": 2.3, "r2scan_rvv10_gap_without_spin_orbit_coupling_eV": 1.55, "spin_orbit_coupling_included": true, "bare_ionisation_energy_eV": 6.17, "bare_electron_affinity_eV": 3.87}, "fit": "1 cell of Ag₃PS₄(010) on 1 of RbN₃(100), with [001] along [010], in 46.0 Å² and 112 atoms; the film is strained by −2.6% and −3.6% in the plane and +3.6% along its normal", "values": {"valence_offset_eV": 1.24, "conduction_offset_eV": -2.02, "work_of_separation_J_per_m2": 0.39, "shortest_distance_across_A": 2.44, "interface_dipole_eV": 1.36, "alignment": "straddling (type I), with the lower conduction edge in Ag₃PS₄ and the higher valence edge in Ag₃PS₄"}, "standard_errors": {}, "definitions": {"valence_offset_eV": "The film's valence edge less the substrate's.", "conduction_offset_eV": "The film's conduction edge less the substrate's.", "work_of_separation_J_per_m2": "The energy to part the interface into two relaxed slabs, with the film still strained.", "shortest_distance_across_A": "The shortest distance between an atom of the substrate and one of the film.", "interface_dipole_eV": "How far joining raises the film's levels against the substrate's, from where a common vacuum level puts them."}, "search": ["the learned potential PET-MAD, with D3's dispersion, relaxed 32 placings, and has a work of separation of 0.38 J/m² for this one", "RbN₃ ends, before relaxing and in one cell of its face, in N₂, Rb₂N₂ at 0.8 Å, N₂ at 1.7 Å", "Ag₃PS₄ ends, before relaxing and in one cell of its face, in S₂, Ag₂ at 0.3 Å, PS at 1.0 Å, Ag at 1.4 Å"], "other_endings": [], "bonding": "shortest distance across 2.44 Å (Ag–N, the film's atom first); contacts within 1.17 times their covalent radii and 0.7 Å of both atoms' shortest: Ag–N 4.3 per nm² at 2.44–2.45 Å, S–Rb 8.7 per nm² at 3.33–3.42 Å", "structure": {"cell_A": [[6.255, 0.0, 0.0], [0.0, 7.357, 0.0], [0.0, 0.0, 60.48]], "symbols": "N N Rb Rb N N N N N N Rb Rb N N N N N N Rb Rb N N N N N N Rb Rb N N N N N N Rb Rb N N N N N N Rb Rb N N N N S S Ag Ag P S Ag S S Ag S P Ag Ag S S S S Ag Ag P S Ag S S Ag S P Ag Ag S S S S Ag Ag P S Ag S S Ag S P Ag Ag S S S S Ag Ag P S Ag S S Ag S P Ag Ag S S", "substrate_atoms": 48, "positions_from_the_learned_potential_A": [[0.95, 7.33, 7.41], [5.3, 3.66, 7.43], [3.14, 5.51, 8.15], [3.12, 1.83, 8.15], [0.04, 7.35, 8.14], [6.22, 3.66, 8.14], [5.37, 0.0, 8.88], [0.9, 3.67, 8.87], [3.94, 3.67, 10.43], [2.31, 7.34, 10.43], [0.0, 1.84, 11.23], [6.25, 5.51, 11.22], [3.12, 3.67, 11.27], [3.14, 7.35, 11.27], [2.29, 3.68, 12.11], [3.96, 0.0, 12.11], [0.84, 0.0, 13.56], [5.42, 3.68, 13.56], [3.13, 5.52, 14.4], [3.13, 1.84, 14.4], [0.0, 0.0, 14.4], [0.0, 3.68, 14.4], [5.42, 7.36, 15.23], [0.84, 3.68, 15.23], [3.96, 3.68, 16.69], [2.29, 0.0, 16.69], [0.0, 1.84, 17.53], [0.0, 5.52, 17.53], [3.13, 3.68, 17.53], [3.13, 0.0, 17.53], [2.29, 3.68, 18.36], [3.96, 0.0, 18.36], [0.8, 7.34, 19.86], [5.43, 3.68, 19.85], [3.14, 5.52, 20.67], [3.12, 1.83, 20.68], [6.24, 7.33, 20.7], [0.01, 3.71, 20.67], [5.41, 7.33, 21.54], [0.84, 3.73, 21.5], [4.01, 3.65, 23.02], [2.2, 0.03, 22.95], [0.06, 1.88, 23.71], [0.02, 5.5, 23.88], [3.17, 3.68, 23.84], [2.9, 6.99, 23.81], [2.33, 3.71, 24.66], [3.6, 6.58, 24.66], [2.56, 7.22, 53.06], [2.56, 3.91, 53.07], [0.39, 0.29, 52.03], [0.39, 3.47, 52.04], [3.11, 5.56, 51.98], [5.15, 5.56, 51.87], [2.78, 1.89, 51.51], [5.29, 1.88, 50.75], [2.19, 5.56, 50.11], [5.8, 5.56, 49.42], [2.05, 1.88, 49.05], [0.01, 1.88, 48.93], [3.22, 7.03, 48.33], [3.22, 4.1, 48.33], [5.66, 0.23, 47.89], [5.66, 3.53, 47.89], [2.53, 7.21, 45.79], [2.54, 3.91, 45.79], [0.12, 0.38, 45.4], [0.12, 3.39, 45.41], [3.12, 5.56, 44.72], [5.16, 5.56, 44.63], [2.8, 1.88, 44.34], [5.34, 1.88, 43.7], [2.21, 5.56, 42.88], [5.92, 5.56, 42.24], [2.03, 1.88, 41.94], [6.25, 1.88, 41.86], [3.24, 7.06, 41.17], [3.25, 4.06, 41.17], [5.66, 0.23, 40.78], [5.66, 3.53, 40.78], [2.53, 7.21, 38.69], [2.54, 3.91, 38.69], [0.12, 0.38, 38.3], [0.12, 3.39, 38.31], [3.12, 5.56, 37.61], [5.16, 5.56, 37.53], [2.8, 1.88, 37.23], [5.34, 1.88, 36.59], [2.21, 5.56, 35.78], [5.92, 5.56, 35.13], [2.03, 1.88, 34.84], [6.25, 1.88, 34.76], [3.24, 7.06, 34.07], [3.25, 4.06, 34.07], [5.66, 0.23, 33.68], [5.66, 3.53, 33.68], [2.53, 7.21, 31.59], [2.54, 3.91, 31.59], [0.1, 0.41, 31.16], [0.1, 3.37, 31.17], [3.12, 5.56, 30.5], [5.16, 5.56, 30.41], [2.68, 1.88, 30.13], [5.31, 1.89, 29.44], [2.16, 5.55, 28.68], [5.78, 5.56, 28.0], [2.06, 1.89, 27.72], [0.02, 1.9, 27.63], [3.29, 7.06, 27.03], [3.21, 4.07, 26.92], [5.73, 0.25, 26.54], [5.65, 3.53, 26.53]], "relaxed_positions_A": [[0.95, 7.33, 7.41], [5.3, 3.66, 7.43], [3.14, 5.51, 8.15], [3.12, 1.83, 8.15], [0.04, 7.35, 8.14], [6.22, 3.66, 8.14], [5.37, 0.0, 8.88], [0.9, 3.67, 8.87], [3.94, 3.67, 10.43], [2.31, 7.34, 10.43], [0.0, 1.84, 11.23], [6.25, 5.51, 11.22], [3.12, 3.67, 11.27], [3.14, 7.35, 11.27], [2.29, 3.68, 12.11], [3.96, 0.0, 12.11], [0.84, 0.0, 13.56], [5.42, 3.68, 13.56], [3.13, 5.52, 14.4], [3.13, 1.84, 14.4], [0.0, 0.0, 14.4], [0.0, 3.68, 14.4], [5.42, 7.36, 15.23], [0.84, 3.68, 15.23], [3.96, 3.68, 16.69], [2.29, 0.0, 16.69], [0.0, 1.84, 17.53], [0.0, 5.52, 17.53], [3.13, 3.68, 17.53], [3.13, 0.0, 17.53], [2.29, 3.68, 18.36], [3.96, 0.0, 18.36], [0.8, 7.35, 19.84], [5.43, 3.68, 19.83], [3.13, 5.52, 20.67], [3.12, 1.84, 20.67], [6.23, 7.33, 20.68], [0.01, 3.71, 20.66], [5.4, 7.31, 21.52], [0.84, 3.74, 21.49], [4.01, 3.66, 22.96], [2.17, 0.03, 22.89], [0.03, 1.87, 23.68], [0.01, 5.5, 23.87], [3.18, 3.68, 23.8], [2.87, 7.02, 23.76], [2.35, 3.7, 24.64], [3.56, 6.63, 24.63], [2.56, 7.22, 53.06], [2.56, 3.91, 53.06], [0.39, 0.29, 52.02], [0.39, 3.48, 52.03], [3.11, 5.57, 51.97], [5.15, 5.56, 51.87], [2.78, 1.89, 51.5], [5.29, 1.88, 50.75], [2.18, 5.56, 50.1], [5.79, 5.56, 49.41], [2.05, 1.88, 49.05], [0.01, 1.88, 48.92], [3.22, 7.03, 48.32], [3.22, 4.1, 48.33], [5.66, 0.23, 47.88], [5.66, 3.53, 47.88], [2.53, 7.21, 45.78], [2.53, 3.91, 45.78], [0.11, 0.38, 45.4], [0.12, 3.39, 45.4], [3.12, 5.56, 44.71], [5.16, 5.56, 44.62], [2.79, 1.88, 44.33], [5.34, 1.89, 43.69], [2.21, 5.56, 42.87], [5.92, 5.56, 42.23], [2.03, 1.88, 41.93], [6.25, 1.88, 41.85], [3.24, 7.06, 41.16], [3.24, 4.06, 41.16], [5.66, 0.23, 40.78], [5.66, 3.53, 40.77], [2.53, 7.21, 38.68], [2.53, 3.91, 38.68], [0.11, 0.38, 38.29], [0.12, 3.39, 38.3], [3.12, 5.56, 37.61], [5.16, 5.56, 37.52], [2.79, 1.88, 37.22], [5.34, 1.89, 36.59], [2.21, 5.56, 35.77], [5.92, 5.56, 35.13], [2.03, 1.88, 34.83], [6.25, 1.88, 34.75], [3.24, 7.06, 34.06], [3.24, 4.06, 34.06], [5.66, 0.23, 33.67], [5.66, 3.53, 33.67], [2.53, 7.21, 31.58], [2.53, 3.91, 31.58], [0.09, 0.39, 31.18], [0.09, 3.38, 31.18], [3.12, 5.56, 30.49], [5.16, 5.56, 30.4], [2.71, 1.88, 30.16], [5.32, 1.89, 29.44], [2.17, 5.56, 28.67], [5.78, 5.54, 27.98], [2.08, 1.88, 27.73], [0.04, 1.89, 27.63], [3.33, 7.06, 27.01], [3.22, 4.04, 26.91], [5.77, 0.23, 26.53], [5.67, 3.52, 26.52]], "largest_force_eV_per_A": 0.023}, "notes_on_the_results": {"warnings": ["In the joined cell, through much of the slab of Ag₃PS₄, some distances between neighbours have changed by about 0.3 Å beyond any strain, so it may no longer have the structure that is named."]}, "run_times": ["structure search with the learned potential PET-MAD and D3 (112 atoms): 240 s on 16 vCPUs (Intel Xeon).", "r²SCAN+rVV10 potentials and edges of a bulk crystal in our DFT code, 2 runs (8 to 16 atoms): 7 to 18 s each on 16 vCPUs (AMD EPYC, Intel Xeon).", "HSE06 band edges of a bulk crystal in our DFT code, 2 runs (8 to 16 atoms): 7 to 8 s each on 16 vCPUs (AMD EPYC).", "r²SCAN+rVV10 relaxation of a slab in our DFT code, 3 runs (48 to 112 atoms): 41 to 283 s each on 16 vCPUs (AMD EPYC, Intel Xeon).", "r²SCAN+rVV10 single point of a slab in our DFT code, 3 runs (48 to 112 atoms): 37 to 186 s each on 16 vCPUs (AMD EPYC, Intel Xeon)."]}